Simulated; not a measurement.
{"property": "how strain changes a point defect's energies", "host": "α-Al2O3", "formula": "Al2O3", "defect": "C on a site of O paired with C on a site of O", "symbol": "C_O–C_O", "method": "Plane-wave PAW DFT, in a supercell of 190 sites with one k-point away from Γ, Gaussian smearing of 0.01 eV and no symmetry, at 0 K and without vibrations, dispersion or spin–orbit coupling. Each charge starts from its own lowest site, structure and spin, which a search of many sites, rebonded shapes and random moves had found in r²SCAN and HSE06, without strain and with an older build. HSE06 relaxed the atoms to 0.005 eV/Å without strain, and to 0.01 at each strain of the series. DD-r²SCAN and r²SCAN each moved the atoms again, without strain. Each method has its own lattice and elastic constants, and its cutoff's middle is 510 eV in HSE06, 570 eV in DD-r²SCAN and 570 eV in r²SCAN. DD-r²SCAN is a dielectric-dependent global hybrid on r²SCAN, whose 32.2% of exact exchange is the inverse of r²SCAN's optical permittivity. G₀W₀ gives only the slope of the host's gap, on r²SCAN's orbitals and lattice and among 4×4×4 k-points. Each relaxed cell was searched for lower electronic states, with an open shell's net spin held. A strained one starts from the unstrained structure and magnetic order, so another form may come lower under strain. Dipoles come from the stress less the perfect supercell's, averaged over the defect's own symmetry. Charged formation energies have Kumagai and Oba's correction, with r²SCAN's static permittivity and its slope in the strain. Their dipoles take the band edge's own slope, in place of the program's estimated offset.", "known_error": "Against measurements, and as a share of their mean size, HSE06 missed the volumes of 12 dopants in Si, Ge, GaAs and diamond by 20% on average, the pressure shifts of 16 levels in Si, Ge, GaAs and InP by 19%, and the traceless dipoles of 6 defects in Si and diamond by 26%, with every clear sign right. Most of those levels' shifts are largely the band's own. No other host was checked, and so no oxide or nitride.", "definitions": "Strain and stress are positive in tension. The conventional cell's a lies along x and its b in the plane of x and y, and tensors are listed as xx, yy, zz, yz, xz and xy. The elastic dipole is minus the formation energy's slope in the strain, with the atoms' chemical potentials fixed. The relaxation volume is that energy's slope in the pressure, where 1 Å³ is 6.24 meV/GPa. It's the crystal's change of volume at a fixed number of sites. An atom's listed neighbours are only its nearest, and may leave out bonds that are over about a tenth longer. A charged defect's values depend on where its electrons go, and have the Fermi level tied to the valence band's top unless they name the conduction band. Where a strain splits either edge, dipoles and slopes take its mean, while the series takes the highest valence state and the lowest conduction one. Under biaxial strain the crystal is a film on the named plane with a free face, and under uniaxial stress a bar along the named direction with free sides, both by linear elasticity. Slopes are for the printed orientation under each equivalent plane or direction. The series takes at each sign the one that lowers the energy most, as if the defect could turn. Each charge is oriented and turned by itself, so the difference of two charges' printed slopes needn't be a level's. The values hold only for the printed form and its copies under the host's symmetry. Any form on an unlike site or along an unlike bond wasn't strained, though it can lie close in energy and have slopes of the other sign.", "notes": ["By the search it can also take the charge -4, -2, -1, +4, +6 and +8, at which it wasn't strained.", "All the methods share a supercell and k-point that needn't have the host's symmetry. Where an unpaired electron has nearly equal orbitals to choose from, that can pick one or turn the dipole.", "At a biaxial strain of +2% in HSE06, the charge +1 may have changed its form, as an atom moved 0.17 Å and its energy is 15 meV lower than the stresses account for."], "host_crystal": {"space_group": "R-3c", "a_b_c_Å": {"HSE06": [4.753, 4.753, 12.98], "DD-r²SCAN": [4.719, 4.719, 12.89], "r²SCAN": [4.759, 4.759, 12.996]}, "volume_per_atom_Å3": {"HSE06": 8.46, "DD-r²SCAN": 8.29, "r²SCAN": 8.5}, "bulk_modulus_GPa": {"HSE06": 258, "DD-r²SCAN": 277, "r²SCAN": 255}, "elastic_constants_in_HSE06_GPa": {"C11": 500, "C12": 166, "C13": 121, "C14": 21, "C24": -21, "C33": 503, "C44": 150, "C56": 21, "C66": 167}, "band_gap_eV": {"HSE06": 8.17, "DD-r²SCAN": 10.51, "r²SCAN": 7.15}, "gap_under_pressure_meV_per_GPa": {"HSE06": 51.3, "DD-r²SCAN": 50.2, "r²SCAN": 49.6, "G₀W₀": 56.8}, "dipole_to_add_per_unit_charge_for_the_conduction_band_in_HSE06_eV": [17.6, 17.6, 5.3, 0.0, 0.0, 0.0]}, "states": [{"charge": 2, "net_spin_μB": 0, "structure_in_HSE06": {"point_group_within_0.1_Å": "1", "in_words": "One C lies between the sites, with 1 C at 1.25 Å. One C has 1 C at 1.25 Å and 1 Al at 2.01 Å, and lies 0.37 Å from a site of O, which in the perfect crystal has 4 neighbours at a mean 1.91 Å. A site of O, which in the perfect crystal has 4 neighbours at a mean 1.91 Å, is empty, with 4 Al at 2.04 to 2.18 Å from its middle. The host's other largest moves are Al by 0.36 Å.", "nearest_atoms_Å": ["C 0.34 0.62 0.97", "C -0.18 0.09 -0.03", "Al -1.26 0.63 2.18", "Al -1.16 0.80 -1.86", "Al 1.51 -1.00 0.43", "Al -1.22 -2.25 0.05", "Al 1.45 -0.68 -2.40"]}, "Bader_charges_and_volumes_in_HSE06": "C -0.85 e and 11.8 Å³; C -0.92 e and 11.1 Å³; the perfect host's Al +2.59 e and 3.1 Å³; the perfect host's O -1.72 e and 12.0 Å³", "elastic_dipole_eV": {"HSE06": [15.5, 12.9, 25.1, -6.3, -8.0, -1.0], "DD-r²SCAN": [16.9, 14.1, 26.4, -6.9, -8.5, -1.0], "r²SCAN": [15.5, 12.9, 25.4, -6.3, -7.9, -1.1]}, "relaxation_volume_Å3": {"HSE06": 11.3, "DD-r²SCAN": 11.2, "r²SCAN": 11.4}, "relaxation_volume_with_the_Fermi_level_at_the_conduction_band_Å3": {"HSE06": 27.7, "DD-r²SCAN": 27.3, "r²SCAN": 27.3}, "slopes_of_the_formation_energy": {"meV_per_%_of_biaxial_strain": {"(0 0 1)": {"HSE06": -163, "DD-r²SCAN": -182, "r²SCAN": -164}}, "meV_per_%_of_strain_under_uniaxial_stress": {"[1 0 0]": {"HSE06": -86, "DD-r²SCAN": -95, "r²SCAN": -86}, "[0 1 0]": {"HSE06": -41, "DD-r²SCAN": -46, "r²SCAN": -43}, "[1 1 0]": {"HSE06": -44, "DD-r²SCAN": -51, "r²SCAN": -44}}}}, {"charge": 1, "net_spin_μB": 1, "structure_in_HSE06": {"point_group_within_0.04_Å": "1", "in_words": "One C has 1 C at 1.32 Å and 1 Al at 2.03 Å, and lies 0.69 Å from a site of O, which in the perfect crystal has 4 neighbours at a mean 1.91 Å. One C has 1 C at 1.32 Å and 2 Al at 2.02 to 2.04 Å, and lies 0.81 Å from a site of O, which in the perfect crystal has 4 neighbours at a mean 1.91 Å. The host's other largest moves are Al by 0.39 Å. The largest moments, in μB, are 0.29 on C and 0.25 on C.", "nearest_atoms_Å": ["C 0.20 0.40 0.49", "C -0.20 -0.40 -0.49", "Al 1.50 -1.15 0.39", "Al -1.07 0.70 -1.96", "Al -1.15 0.50 2.01"]}, "Bader_charges_and_volumes_in_HSE06": "C -1.23 e and 12.3 Å³; C -1.21 e and 12.5 Å³", "elastic_dipole_eV": {"HSE06": [13.4, 14.6, 19.9, -9.6, -5.3, -0.3], "DD-r²SCAN": [14.6, 15.9, 20.9, -10.5, -5.9, -0.3], "r²SCAN": [13.3, 14.8, 20.0, -9.8, -5.3, -0.1]}, "relaxation_volume_Å3": {"HSE06": 10.0, "DD-r²SCAN": 10.0, "r²SCAN": 10.1}, "relaxation_volume_with_the_Fermi_level_at_the_conduction_band_Å3": {"HSE06": 18.2, "DD-r²SCAN": 18.0, "r²SCAN": 18.1}, "slopes_of_the_formation_energy": {"meV_per_%_of_biaxial_strain": {"(0 0 1)": {"HSE06": -184, "DD-r²SCAN": -204, "r²SCAN": -186}}, "meV_per_%_of_strain_under_uniaxial_stress": {"[1 0 0]": {"HSE06": -75, "DD-r²SCAN": -83, "r²SCAN": -75}, "[0 1 0]": {"HSE06": -54, "DD-r²SCAN": -60, "r²SCAN": -54}, "[1 1 0]": {"HSE06": -65, "DD-r²SCAN": -73, "r²SCAN": -68}}}}, {"charge": 0, "net_spin_μB": 2, "structure_in_HSE06": {"point_group_within_0.04_Å": "1", "in_words": "One C has 1 C at 1.43 Å and 3 Al at 1.96 to 2.05 Å, and lies 0.58 Å from a site of O, which in the perfect crystal has 4 neighbours at a mean 1.91 Å. One C has 1 C at 1.43 Å and 3 Al at 1.93 to 2.06 Å, and lies 0.77 Å from a site of O, which in the perfect crystal has 4 neighbours at a mean 1.91 Å. The host's other largest moves are Al by 0.33 Å. The largest moments, in μB, are 0.59 on C, 0.51 on C and 0.14 on Al.", "nearest_atoms_Å": ["C 0.18 0.40 0.56", "C -0.18 -0.40 -0.56", "Al 1.42 -1.07 0.39", "Al -1.14 0.70 -1.86", "Al -1.20 0.55 1.98", "Al -1.14 -2.15 -0.09", "Al 1.30 1.91 -0.28"]}, "Bader_charges_and_volumes_in_HSE06": "C -1.63 e and 12.9 Å³; C -1.53 e and 13.2 Å³", "elastic_dipole_eV": {"HSE06": [18.2, 16.1, 9.0, -9.0, -3.9, -2.7], "DD-r²SCAN": [19.5, 17.1, 9.7, -9.7, -4.6, -2.9], "r²SCAN": [18.1, 16.1, 8.9, -9.0, -4.0, -2.6]}, "relaxation_volume_Å3": {"HSE06": 8.9, "DD-r²SCAN": 8.8, "r²SCAN": 8.9}, "slopes_of_the_formation_energy": {"meV_per_%_of_biaxial_strain": {"(0 0 1)": {"HSE06": -299, "DD-r²SCAN": -319, "r²SCAN": -300}}, "meV_per_%_of_strain_under_uniaxial_stress": {"[1 0 0]": {"HSE06": -136, "DD-r²SCAN": -146, "r²SCAN": -136}, "[0 1 0]": {"HSE06": -114, "DD-r²SCAN": -121, "r²SCAN": -114}, "[1 1 0]": {"HSE06": -65, "DD-r²SCAN": -70, "r²SCAN": -68}}}}], "levels": [{"transition": "(+2/+1)", "above_the_valence_band_eV": {"HSE06": 3.59, "DD-r²SCAN": 4.61, "r²SCAN": 2.77}, "growth_of_its_distance_from_the_valence_band_meV_per_GPa": {"HSE06": -8, "DD-r²SCAN": -8, "r²SCAN": -8}, "growth_of_its_distance_from_the_conduction_band_meV_per_GPa": {"HSE06": 59, "DD-r²SCAN": 58, "r²SCAN": 58}}, {"transition": "(+1/0)", "above_the_valence_band_eV": {"HSE06": 4.11, "DD-r²SCAN": 5.11, "r²SCAN": 3.29}, "growth_of_its_distance_from_the_valence_band_meV_per_GPa": {"HSE06": -7, "DD-r²SCAN": -7, "r²SCAN": -8}, "growth_of_its_distance_from_the_conduction_band_meV_per_GPa": {"HSE06": 58, "DD-r²SCAN": 58, "r²SCAN": 57}}], "agreement_of_the_methods": "Each of the defect's volumes and slopes has 3 methods. Of the 21 that aren't close to zero, they agree on every sign, and their range is a median 6% of the largest size. They agree on the order of the charges' volumes.", "series_in_HSE06": {"hydrostatic_pressure": {"volume_change_%": [-1.5, 0.0, 1.5], "pressure_GPa": [3.99, 0.0, -3.74], "band_gap_eV": [8.369, 8.17, 7.973], "charge_+2": {"change_in_formation_energy_meV": [269, 0, -271], "the_same_at_the_conduction_band_meV": [667, 0, -665], "mean_distance_from_C_to_its_1_nearest_C_Å": [1.244, 1.245, 1.246]}, "charge_+1": {"change_in_formation_energy_meV": [240, 0, -242], "the_same_at_the_conduction_band_meV": [439, 0, -439], "mean_distance_from_C_to_its_1_nearest_C_Å": [1.318, 1.319, 1.32]}, "charge_0": {"change_in_formation_energy_meV": [213, 0, -214], "mean_distance_from_C_to_its_1_nearest_C_Å": [1.425, 1.427, 1.428]}, "(+2/+1)_above_the_valence_band_eV": [3.558, 3.588, 3.618], "(+1/0)_above_the_valence_band_eV": [4.085, 4.112, 4.139]}, "biaxial_strain_on_(0 0 1)": {"strain_%": [-2.0, -1.0, 0.0, 1.0, 2.0], "stress_GPa": [-13.01, -6.29, 0.0, 5.88, 11.37], "volume_change_per_unit_strain": 1.52, "band_gap_eV": [8.594, 8.408, 8.17, 7.843, 7.519], "rise_of_the_valence_top_beyond_its_mean_slope_meV": [222, 88, 0, -2, -6], "charge_+2": {"change_in_formation_energy_meV": [738, 329, 0, -171, -362], "the_same_at_the_conduction_band_meV": [1586, 805, 0, -825, -1664], "mean_distance_from_C_to_its_1_nearest_C_Å": [1.245, 1.245, 1.245, 1.246, 1.246]}, "charge_+1": {"change_in_formation_energy_meV": [576, 268, 0, -188, -421], "the_same_at_the_conduction_band_meV": [1000, 506, 0, -515, -1072], "mean_distance_from_C_to_its_1_nearest_C_Å": [1.316, 1.317, 1.319, 1.32, 1.323]}, "charge_0": {"change_in_formation_energy_meV": [595, 298, 0, -300, -601], "mean_distance_from_C_to_its_1_nearest_C_Å": [1.425, 1.426, 1.427, 1.427, 1.428]}, "(+2/+1)_above_the_valence_band_eV": [3.426, 3.527, 3.588, 3.571, 3.529], "(+1/0)_above_the_valence_band_eV": [4.131, 4.142, 4.112, 4.0, 3.932]}, "uniaxial_stress_along_[1 0 0]_unless_another_is_named": {"strain_%": [-1.0, 0.0, 1.0], "stress_GPa": [-4.3, 0.0, 4.23], "volume_change_per_unit_strain": 0.53, "band_gap_eV": [8.242, 8.17, 8.053], "rise_of_the_valence_top_beyond_its_mean_slope_meV": [40, 0, 0], "charge_+2": {"direction": ["[0 1 0]", null, "[1 0 0]"], "change_in_formation_energy_meV": [117, 0, -88], "the_same_at_the_conduction_band_meV": [261, 0, -322], "mean_distance_from_C_to_its_1_nearest_C_Å": [1.245, 1.245, 1.245]}, "charge_+1": {"direction": ["[0 1 0]", null, "[1 0 0]"], "change_in_formation_energy_meV": [91, 0, -76], "the_same_at_the_conduction_band_meV": [163, 0, -193], "mean_distance_from_C_to_its_1_nearest_C_Å": [1.318, 1.319, 1.319]}, "charge_0": {"direction": ["[1 1 0]", null, "[1 0 0]"], "change_in_formation_energy_meV": [62, 0, -136], "mean_distance_from_C_to_its_1_nearest_C_Å": [1.426, 1.427, 1.426]}, "(+2/+1)_above_the_valence_band_eV": [3.562, 3.588, 3.599], "(+1/0)_above_the_valence_band_eV": [4.083, 4.112, 4.053]}}, "run_times": ["HSE06 relaxation and search for lower states of the perfect supercell, in the DFT code (190 atoms): 35 s on one H200.", "HSE06 relaxation and search for lower states, in the DFT code, 4 runs (190 atoms): 27 to 45 s each on one H100.", "HSE06 relaxations and searches for lower states under strain of the perfect supercell, in the DFT code (190 atoms): 43 s on one H100.", "HSE06 relaxations and searches for lower states under strain of the perfect supercell, in the DFT code, 4 runs (190 atoms): 38 to 74 s each on one H200.", "HSE06 relaxations and searches for lower states under strain, in the DFT code, 3 runs (190 atoms): 145 to 203 s each on one H100.", "DD-r²SCAN relaxation and search for lower states of the perfect supercell, in the DFT code (190 atoms): 36 s on one H200.", "DD-r²SCAN relaxation and search for lower states, in the DFT code, 3 runs (190 atoms): 37 to 49 s each on one H100.", "r²SCAN relaxation and search for lower states of the perfect supercell, in the DFT code (190 atoms): 118 s on 8 vCPUs (AMD EPYC).", "r²SCAN relaxation and search for lower states, in the DFT code, 3 runs (190 atoms): 234 to 345 s each on 8 vCPUs (Intel Xeon)."]}